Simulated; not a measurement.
{"material": "P4₂/mnm NiF₂(100) on Cmcm SnSe(010)", "family": "junctions of semiconductors and insulators", "design": {"substrate": "SnSe Cmcm", "film": "NiF2", "fit": 1}, "method": "One abrupt interface between two stoichiometric slabs in vacuum, at 0 K, with the film strained to the substrate. Indices are on the axes of each space group's standard setting. Each crystal was relaxed beforehand in r²SCAN+rVV10 in VASP. The learned potential PET-MAD ranked its faces and endings, and with D3 chose the arrangement, and but for magnetic metals and some other magnets set the film's thinning and inner displacements and each slab's far face, which DFT holds as they are. r²SCAN+rVV10 in our DFT code (PAW, 480 eV, dipole correction) relaxed up to 6 Å on each side of the interface, and the same atoms of each slab alone, for up to three pairs of endings. The values are those of the pair with the highest work of separation less the cost of its two cuts, which is the potential's less what the bare slabs gain in DFT. Band edges are those of the unstrained bulk crystals in HSE06, plus any spin–orbit shift from r²SCAN in VASP, lined up by the atoms' potentials in each slab's middle, and followed to the interface along any field there.", "check_against_measurements": {"summary": "The valence offsets were compared with published measurements on 103 pairs, whatever face was measured, and the conduction offsets on 40, many of them derived from measured gaps. They were 0.91 and 0.93 eV off (root mean square). Half of the valence offsets were within 0.38 eV, but 19 missed by over 1 eV, and the worst by 3.9 eV. Sorted afterwards, those with a face that is said to be made neutral by a partly filled plane, or with a warning of a field, did no better than predicting no change, and those with a gap of over 6 eV were about 1.2 eV off. The work and the dipole are unchecked. About a fifth of the library was added after this comparison: most of its magnets, ordered alloys and semimetals, every crystal of over 24 atoms, and those with Pr, Nd or a noble gas.", "properties": {"valence offset": {"bar": "missed, with a mean error in a change of 0.92 eV, against a bar of 0.35 and 1.76 for predicting no change", "least_change_taken_as_resolved": "0.95 eV"}, "conduction offset": {"bar": "missed, with a mean error in a change of 0.70 eV, against a bar of 0.35 and 1.42 for predicting no change", "least_change_taken_as_resolved": "0.95 eV"}}}, "known_limit": "Our DFT code often warns that a k-mesh, which is shifted off Γ, lacks the crystal's symmetry. For 107 bulk crystals with that warning, the HSE06 gaps were within 0.1 eV of VASP's. Its effect on the slabs is untested.", "warnings": ["HSE06 can miss a magnet's gap by over 1 eV. It makes those of iron(III)'s and chromium(III)'s oxides too wide, and those of manganese(II)'s compounds too narrow.", "Nothing tests how far the two crystals would react in time, or whether this interface could be grown. Other faces, endings or oxygen contents can give very different values."], "substrate": {"formula": "SnSe", "space_group": "Cmcm", "lattice_lengths_A": [4.255, 11.738, 4.228], "face": "(010)", "cells_in_the_ending": 1, "outer_planes_before_relaxing": "SnSe, SnSe at 2.8 Å", "on_the_relaxed_bare_face": "each element's outermost atom lies at a depth of 0.0 Å for Sn and 0.3 Å for Se", "hse06_gap_eV": 0.49, "r2scan_rvv10_gap_without_spin_orbit_coupling_eV": 0.32, "spin_orbit_coupling_included": true, "bare_ionisation_energy_eV": 4.44, "bare_electron_affinity_eV": 3.95}, "film": {"formula": "NiF2", "space_group": "P4_2/mnm", "lattice_lengths_A": [4.618, 4.618, 3.058], "face": "(100)", "cells_in_the_ending": 1, "outer_planes_before_relaxing": "F, Ni at 0.9 Å, F at 1.8 Å, F at 2.3 Å", "on_the_relaxed_bare_face": "each element's outermost atom lies at a depth of 0.0 Å for F and 0.9 Å for Ni", "space_group_note": "The group is that without the spins. The cell was relaxed in a magnetic order of lower symmetry.", "note": "The lattice lengths are the unstrained crystal's, and the bare levels the strained film's.", "hse06_gap_eV": 5.99, "r2scan_rvv10_gap_without_spin_orbit_coupling_eV": 3.04, "spin_orbit_coupling_included": false, "bare_ionisation_energy_eV": 9.44, "bare_electron_affinity_eV": 3.45}, "fit": "4 cells of NiF₂(100) on 3 of SnSe(010), with [001] along [101], in 54.0 Å² and 144 atoms; the film is strained by −1.8% and −2.7% in the plane and +2.5% along its normal", "values": {"valence_offset_eV": -4.16, "conduction_offset_eV": 1.34, "work_of_separation_J_per_m2": 0.36, "shortest_distance_across_A": 3.0, "interface_dipole_eV": 0.83, "alignment": "straddling (type I), with the lower conduction edge in SnSe and the higher valence edge in SnSe"}, "standard_errors": {}, "definitions": {"valence_offset_eV": "The film's valence edge less the substrate's.", "conduction_offset_eV": "The film's conduction edge less the substrate's.", "work_of_separation_J_per_m2": "The energy to part the interface into two relaxed slabs, with the film still strained.", "shortest_distance_across_A": "The shortest distance between an atom of the substrate and one of the film.", "interface_dipole_eV": "How far joining raises the film's levels against the substrate's, from where a common vacuum level puts them."}, "search": ["the learned potential PET-MAD, with D3's dispersion, relaxed 32 placings, and has a work of separation of 0.29 J/m² for this one", "SnSe ends, before relaxing and in one cell of its face, in SnSe, SnSe at 2.8 Å", "NiF₂ ends, before relaxing and in one cell of its face, in F, Ni at 0.9 Å, F at 1.8 Å, F at 2.3 Å", "the potential has no spin, and was given Mg in place of Ni"], "other_endings": [], "bonding": "shortest distance across 3.00 Å (F–Sn, the film's atom first); contacts within 1.17 times their covalent radii and 0.7 Å of both atoms' shortest: none", "magnetism": ["bulk NiF₂ is antiferromagnetic, with 1.7 µB on Ni, which came lowest from 7 collinear starts in VASP's r²SCAN before it was relaxed, by 14 meV for each magnetic atom; longer and non-collinear orders weren't tried, and the real crystal's may differ", "in our DFT code's spheres, which differ from VASP's, its magnetic atoms nearest the interface have 1.6 to 1.7 µB on Ni, against 1.7 µB on Ni at the bare face; inside the slab they have 1.7 µB on Ni", "NiF₂'s cells are counted as magnetic ones, and its slab's moments needn't cancel", "with spins started as in the bulk, the joined cell has 0.0 µB, and its parts 0.0"], "moments_of_the_structures_atoms_bohr_magnetons": [0.0, 0.0, 0.0, 0.0, -0.0, 0.0, 0.0, 0.0, 0.0, 0.0, 0.0, 0.0, 0.0, 0.02, 0.02, 0.01, -0.0, 0.0, 0.0, 0.0, -0.0, 0.0, 0.0, 0.0, 0.0, 0.0, 0.0, 0.0, 0.0, 0.0, 0.01, 0.02, 0.0, 0.0, 0.0, 0.0, -0.0, 0.0, 0.0, 0.0, 0.0, 0.0, 0.0, 0.0, 0.0, 0.01, 0.01, 0.0, -0.09, -1.66, -0.02, 0.03, 1.69, 0.04, -0.04, -1.69, -0.04, 0.04, 1.69, 0.04, -0.04, -1.69, -0.04, 0.04, 1.7, 0.04, -0.04, -1.7, -0.03, 0.03, 1.63, 0.09, -0.09, -1.66, -0.02, 0.03, 1.69, 0.04, -0.04, -1.69, -0.04, 0.04, 1.69, 0.04, -0.04, -1.69, -0.04, 0.04, 1.69, 0.04, -0.04, -1.7, -0.03, 0.03, 1.65, 0.08, -0.09, -1.66, -0.02, 0.03, 1.69, 0.04, -0.04, -1.69, -0.04, 0.04, 1.69, 0.04, -0.04, -1.69, -0.04, 0.04, 1.69, 0.04, -0.04, -1.7, -0.03, 0.02, 1.66, 0.08, -0.09, -1.66, -0.02, 0.03, 1.69, 0.04, -0.04, -1.69, -0.04, 0.04, 1.69, 0.04, -0.04, -1.69, -0.04, 0.04, 1.69, 0.04, -0.04, -1.7, -0.03, 0.03, 1.65, 0.08], "structure": {"cell_A": [[4.228, 4.255, 0.0], [-8.457, 4.255, 0.0], [0.0, 0.0, 56.0]], "symbols": "Sn Se Se Sn Sn Se Se Sn Sn Se Se Sn Sn Se Se Sn Sn Se Se Sn Sn Se Se Sn Sn Se Se Sn Sn Se Se Sn Sn Se Se Sn Sn Se Se Sn Sn Se Se Sn Sn Se Se Sn F Ni F F Ni F F Ni F F Ni F F Ni F F Ni F F Ni F F Ni F F Ni F F Ni F F Ni F F Ni F F Ni F F Ni F F Ni F F Ni F F Ni F F Ni F F Ni F F Ni F F Ni F F Ni F F Ni F F Ni F F Ni F F Ni F F Ni F F Ni F F Ni F F Ni F F Ni F F Ni F", "substrate_atoms": 48, "positions_from_the_learned_potential_A": [[-3.31, 4.09, 7.1], [-1.04, 6.31, 7.35], [-3.16, 4.18, 9.8], [-1.21, 6.19, 10.05], [-3.17, 6.38, 13.04], [-1.06, 4.26, 13.29], [-3.17, 6.38, 15.75], [-1.06, 4.26, 15.99], [-3.17, 4.26, 18.91], [-1.06, 6.38, 19.15], [-3.17, 4.26, 21.61], [-1.06, 6.38, 21.86], [-2.97, 5.98, 24.86], [-5.07, 4.11, 25.14], [-2.94, 6.24, 27.58], [-0.88, 3.88, 27.7], [-7.54, 4.09, 7.1], [-5.26, 6.31, 7.35], [-7.38, 4.18, 9.8], [-5.44, 6.19, 10.05], [1.06, 2.13, 13.04], [-5.29, 4.26, 13.29], [1.06, 2.13, 15.75], [-5.29, 4.26, 15.99], [-7.4, 4.26, 18.91], [-5.29, 6.38, 19.15], [-7.4, 4.26, 21.61], [-5.29, 6.38, 21.86], [1.27, 1.71, 24.86], [3.38, 4.1, 25.09], [1.27, 1.98, 27.54], [-5.08, 3.84, 27.83], [0.92, 4.09, 7.1], [-1.04, 2.06, 7.35], [1.07, 4.18, 9.8], [-1.21, 1.94, 10.05], [-3.17, 2.13, 13.04], [3.17, 4.26, 13.29], [-3.17, 2.13, 15.75], [3.17, 4.26, 15.99], [1.06, 4.26, 18.91], [-1.06, 2.13, 19.15], [1.06, 4.26, 21.61], [-1.06, 2.13, 21.86], [-2.95, 1.71, 24.78], [-0.84, 4.11, 24.98], [-2.96, 2.0, 27.46], [3.36, 3.85, 27.82], [-4.59, 3.76, 48.9], [-0.97, 6.51, 47.92], [-3.38, 2.55, 47.09], [-6.06, 3.13, 46.42], [-2.52, 1.68, 45.55], [-0.02, 5.54, 44.68], [-4.77, 3.94, 44.09], [-0.94, 6.48, 43.21], [-3.48, 2.65, 42.28], [-6.12, 3.18, 41.77], [-2.53, 1.69, 40.84], [0.01, 5.52, 39.92], [-4.75, 3.92, 39.4], [-0.94, 6.48, 38.48], [-3.48, 2.65, 37.55], [-6.12, 3.18, 37.04], [-2.53, 1.69, 36.11], [-0.01, 5.53, 35.2], [-4.78, 3.95, 34.62], [-0.94, 6.48, 33.78], [-3.43, 2.61, 32.89], [-6.02, 3.08, 32.21], [-5.73, 4.91, 31.4], [0.13, 5.38, 30.45], [2.81, 4.82, 48.9], [2.2, 3.32, 47.92], [-4.44, 7.87, 47.09], [1.34, 4.19, 46.42], [-3.58, 7.0, 45.55], [-5.3, 6.61, 44.68], [2.63, 5.01, 44.09], [2.23, 3.28, 43.21], [-4.53, 7.97, 42.28], [1.28, 4.24, 41.77], [-3.58, 7.01, 40.84], [-5.28, 6.58, 39.92], [2.65, 4.98, 39.4], [2.23, 3.28, 38.48], [-4.53, 7.97, 37.55], [1.28, 4.24, 37.04], [-3.58, 7.01, 36.11], [-5.29, 6.59, 35.2], [2.62, 5.02, 34.62], [2.24, 3.28, 33.77], [-4.48, 7.92, 32.89], [1.39, 4.15, 32.21], [-2.57, 1.73, 31.41], [-5.13, 6.44, 30.42], [-2.47, 5.89, 48.9], [-3.08, 4.38, 47.92], [-1.27, 4.68, 47.09], [-3.95, 5.25, 46.42], [-0.4, 3.81, 45.55], [-2.13, 3.42, 44.68], [-2.66, 6.07, 44.09], [-3.06, 4.35, 43.21], [-1.36, 4.78, 42.28], [-4.0, 5.31, 41.77], [-0.41, 3.82, 40.84], [-2.11, 3.39, 39.92], [-2.64, 6.05, 39.4], [-3.06, 4.35, 38.48], [-1.36, 4.78, 37.55], [-4.0, 5.31, 37.04], [-0.41, 3.82, 36.11], [-2.12, 3.4, 35.2], [-2.67, 6.08, 34.62], [-3.05, 4.35, 33.78], [-1.32, 4.73, 32.89], [-3.91, 5.2, 32.2], [-3.6, 7.02, 31.41], [-1.94, 3.23, 30.42], [0.7, 2.7, 48.9], [0.09, 1.19, 47.92], [-6.55, 5.75, 47.09], [-0.78, 2.06, 46.42], [-5.69, 4.87, 45.55], [-7.42, 4.48, 44.68], [0.51, 2.88, 44.09], [0.12, 1.16, 43.21], [-6.65, 5.84, 42.28], [-0.83, 2.12, 41.77], [-5.7, 4.88, 40.84], [-7.39, 4.45, 39.92], [0.53, 2.86, 39.4], [0.12, 1.16, 38.48], [-6.65, 5.84, 37.55], [-0.83, 2.12, 37.04], [-5.7, 4.88, 36.11], [-7.41, 4.47, 35.2], [0.5, 2.89, 34.61], [0.12, 1.15, 33.77], [-6.6, 5.8, 32.88], [-0.74, 2.02, 32.22], [-0.44, 3.84, 31.44], [-7.25, 4.28, 30.41]], "relaxed_positions_A": [[-3.31, 4.09, 7.1], [-1.04, 6.31, 7.35], [-3.16, 4.18, 9.8], [-1.21, 6.19, 10.05], [-3.17, 6.38, 13.04], [-1.06, 4.26, 13.29], [-3.17, 6.38, 15.75], [-1.06, 4.26, 15.99], [-3.17, 4.26, 18.91], [-1.06, 6.38, 19.15], [-3.17, 4.26, 21.61], [-1.06, 6.38, 21.86], [-3.0, 6.02, 24.91], [-5.09, 4.13, 25.25], [-2.96, 6.26, 27.67], [-0.88, 3.92, 27.73], [-7.54, 4.09, 7.1], [-5.26, 6.31, 7.35], [-7.38, 4.18, 9.8], [-5.44, 6.19, 10.05], [1.06, 2.13, 13.04], [-5.29, 4.26, 13.29], [1.06, 2.13, 15.75], [-5.29, 4.26, 15.99], [-7.4, 4.26, 18.91], [-5.29, 6.38, 19.15], [-7.4, 4.26, 21.61], [-5.29, 6.38, 21.86], [1.25, 1.75, 24.88], [3.37, 4.12, 25.12], [1.27, 1.98, 27.58], [-5.09, 3.87, 27.96], [0.92, 4.09, 7.1], [-1.04, 2.06, 7.35], [1.07, 4.18, 9.8], [-1.21, 1.94, 10.05], [-3.17, 2.13, 13.04], [3.17, 4.26, 13.29], [-3.17, 2.13, 15.75], [3.17, 4.26, 15.99], [1.06, 4.26, 18.91], [-1.06, 2.13, 19.15], [1.06, 4.26, 21.61], [-1.06, 2.13, 21.86], [-2.98, 1.76, 24.82], [-0.88, 4.13, 25.01], [-3.0, 2.02, 27.52], [3.35, 3.89, 27.86], [-4.58, 3.75, 48.88], [-0.96, 6.49, 47.91], [-3.37, 2.54, 47.08], [-6.05, 3.11, 46.4], [-2.51, 1.67, 45.54], [-0.0, 5.53, 44.66], [-4.76, 3.93, 44.08], [-0.93, 6.46, 43.2], [-3.46, 2.64, 42.27], [-6.1, 3.17, 41.76], [-2.51, 1.68, 40.83], [0.02, 5.5, 39.9], [-4.74, 3.91, 39.39], [-0.93, 6.46, 38.46], [-3.46, 2.64, 37.54], [-6.1, 3.17, 37.02], [-2.51, 1.68, 36.1], [-0.03, 5.55, 35.22], [-4.78, 3.95, 34.59], [-0.93, 6.46, 33.7], [-3.39, 2.56, 32.87], [-6.01, 3.06, 32.13], [-5.69, 4.85, 31.25], [0.06, 5.44, 30.44], [2.82, 4.81, 48.88], [2.21, 3.3, 47.91], [-4.42, 7.86, 47.08], [1.35, 4.18, 46.4], [-3.56, 6.99, 45.54], [-5.29, 6.59, 44.66], [2.64, 4.99, 44.08], [2.24, 3.27, 43.2], [-4.52, 7.95, 42.27], [1.3, 4.23, 41.76], [-3.57, 6.99, 40.83], [-5.27, 6.57, 39.9], [2.66, 4.97, 39.39], [2.24, 3.27, 38.46], [-4.52, 7.95, 37.54], [1.3, 4.23, 37.02], [-3.57, 6.99, 36.1], [-5.31, 6.61, 35.21], [2.62, 5.0, 34.59], [2.25, 3.25, 33.7], [-4.44, 7.87, 32.86], [1.39, 4.13, 32.15], [-2.53, 1.68, 31.33], [-5.21, 6.52, 30.4], [-2.46, 5.87, 48.88], [-3.07, 4.37, 47.91], [-1.25, 4.67, 47.08], [-3.94, 5.24, 46.4], [-0.39, 3.8, 45.54], [-2.12, 3.4, 44.66], [-2.64, 6.06, 44.08], [-3.04, 4.33, 43.2], [-1.35, 4.76, 42.27], [-3.99, 5.29, 41.76], [-0.4, 3.8, 40.83], [-2.1, 3.37, 39.9], [-2.63, 6.04, 39.39], [-3.04, 4.33, 38.46], [-1.35, 4.76, 37.54], [-3.99, 5.29, 37.02], [-0.4, 3.8, 36.1], [-2.14, 3.42, 35.22], [-2.67, 6.08, 34.59], [-3.04, 4.33, 33.7], [-1.27, 4.68, 32.88], [-3.9, 5.18, 32.12], [-3.58, 6.98, 31.32], [-2.04, 3.31, 30.43], [0.71, 2.68, 48.88], [0.1, 1.17, 47.91], [-6.54, 5.73, 47.08], [-0.76, 2.05, 46.4], [-5.68, 4.86, 45.54], [-7.4, 4.47, 44.66], [0.53, 2.86, 44.08], [0.13, 1.14, 43.2], [-6.63, 5.83, 42.27], [-0.82, 2.1, 41.76], [-5.69, 4.87, 40.83], [-7.38, 4.44, 39.9], [0.55, 2.84, 39.39], [0.13, 1.14, 38.46], [-6.63, 5.83, 37.54], [-0.82, 2.1, 37.02], [-5.69, 4.87, 36.1], [-7.42, 4.48, 35.21], [0.5, 2.88, 34.58], [0.14, 1.13, 33.7], [-6.56, 5.74, 32.83], [-0.73, 2.0, 32.14], [-0.41, 3.81, 31.34], [-7.36, 4.36, 30.41]], "largest_force_eV_per_A": 0.053}, "run_times": ["structure search with the learned potential PET-MAD and D3 (144 atoms): 285 s on 16 vCPUs (Intel Xeon).", "r²SCAN+rVV10 potentials and edges of a bulk crystal in our DFT code, 2 runs (4 to 6 atoms): 6 s each on 16 vCPUs (AMD EPYC).", "HSE06 band edges of a bulk crystal in our DFT code, 2 runs (4 to 6 atoms): 9 to 16 s each on 16 vCPUs (AMD EPYC, Intel Xeon).", "r²SCAN+rVV10 relaxation of a slab in our DFT code, 3 runs (48 to 144 atoms): 58 to 2,176 s each on 16 vCPUs (AMD EPYC).", "r²SCAN+rVV10 single point of a slab in our DFT code (144 atoms): 409 s on 60 vCPUs (Intel Xeon).", "r²SCAN+rVV10 single point of a slab in our DFT code, 2 runs (48 to 96 atoms): 69 to 191 s each on 16 vCPUs (AMD EPYC)."]}